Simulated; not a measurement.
{"material": "amorphous Ge₃₄Si₁₄Sb₉Se₄₃", "family": "chalcogenide glasses", "design": {"Ge": 34, "As": 0, "Sb": 9, "Si": 14, "Ga": 0, "chalcogens": {"Se": 100}}, "nominal_atomic_percent": {"Ge": 34, "Si": 14, "Sb": 9, "Se": 43.0}, "method": "One small cell of this glass, which a learned potential quenched from the melt. r²SCAN-D3 in the DFT code relaxed the atoms without spin, in a cell whose volume the potential had set, and HSE06 was run on the result. A gap lies between a cell's highest filled and lowest empty levels at Γ. The gap without tail states leaves about four orbitals per hundred atoms out of each band. The formation energy is from the elements' crystals, with no correction. The quench is many orders of magnitude faster than any real melt's, and the glass has no hydrogen or pores, so a deposited film may be denser or lighter. This composition may crystallise or unmix when it is really melted. In tests r²SCAN-D3 lowered the potential's resting cells by 20 to 75 meV/atom, so the potential's structures are approximate.", "check_against_measurements": "None of these values has been checked against measurements.", "atoms_in_the_cell": {"Ge": 27, "Sb": 8, "Se": 34, "Si": 11}, "shows_crystalline_order": false, "formation_energy_ev_per_atom": -0.118, "r2scan_gap_ev": 0.741, "r2scan_gap_without_tail_states_ev": 1.368, "hse06_gap_ev": 1.058, "hse06_gap_without_tail_states_ev": 1.736, "relaxation": {"converged": true, "steps": 14, "energy_change_ev": -2.604, "largest_force_left_ev_per_angstrom": 0.041}, "structure_from_the_learned_potential": {"cubic_cell_side_angstrom": 13.14, "positions_angstrom": {"Ge": [[3.481, 6.009, 8.368], [9.891, 8.576, 12.413], [7.362, 12.969, 6.678], [6.385, 3.68, 0.895], [0.583, 6.111, 3.636], [6.499, 10.564, 3.711], [7.067, 1.031, 4.532], [9.219, 1.531, 3.423], [9.175, 4.561, 0.242], [4.667, 2.351, 10.674], [2.672, 11.379, 4.413], [12.745, 11.542, 3.239], [6.058, 12.787, 2.775], [9.84, 3.383, 5.042], [5.296, 8.906, 0.638], [9.37, 0.109, 8.136], [3.635, 13.058, 2.762], [8.472, 9.376, 2.955], [10.281, 11.044, 2.737], [9.115, 5.559, 3.982], [0.434, 11.973, 7.715], [5.671, 2.998, 4.445], [2.58, 7.399, 6.326], [4.935, 0.46, 12.244], [12.745, 6.555, 12.07], [3.854, 10.322, 12.197], [9.188, 7.982, 4.848]], "Sb": [[5.644, 1.338, 8.26], [7.845, 7.851, 0.918], [2.787, 12.521, 0.272], [7.043, 1.0, 0.662], [12.377, 9.519, 13.037], [6.546, 5.228, 3.235], [3.813, 12.299, 8.773], [10.164, 6.127, 11.328]], "Se": [[13.019, 9.81, 10.529], [5.605, 5.175, 7.434], [11.119, 3.247, 9.761], [10.494, 5.658, 2.03], [1.119, 9.422, 7.349], [11.013, 11.38, 7.752], [2.303, 2.7, 10.502], [1.381, 10.049, 2.77], [7.998, 8.941, 6.78], [8.433, 3.452, 7.053], [0.285, 3.649, 3.491], [9.677, 12.087, 0.627], [5.88, 4.388, 11.467], [10.476, 2.477, 0.146], [4.7, 9.195, 3.008], [10.93, 7.706, 8.325], [4.012, 6.825, 0.589], [3.113, 5.821, 4.006], [12.308, 0.13, 11.21], [12.938, 0.252, 1.664], [11.507, 8.759, 4.79], [0.661, 12.695, 5.214], [0.382, 6.121, 6.303], [5.498, 11.607, 10.817], [9.134, 9.931, 10.591], [4.414, 7.53, 10.08], [9.927, 12.619, 4.539], [2.45, 3.118, 6.586], [11.812, 2.632, 6.241], [0.717, 4.764, 0.098], [8.685, 0.431, 10.46], [0.764, 6.042, 9.962], [4.571, 10.353, 7.099], [3.883, 3.196, 1.058]], "Si": [[10.265, 2.32, 7.85], [4.758, 3.215, 6.656], [2.347, 3.681, 4.363], [4.109, 5.92, 11.644], [12.5, 8.131, 6.724], [3.778, 2.298, 3.148], [2.04, 4.793, 11.368], [11.883, 12.171, 0.035], [6.64, 10.686, 6.165], [11.044, 9.733, 9.403], [10.52, 1.57, 11.192]]}}, "structure_relaxed_by_dft": {"cubic_cell_side_angstrom": 13.14, "positions_angstrom": {"Ge": [[3.268, 6.528, 8.081], [9.845, 8.448, 12.448], [7.4, 13.055, 6.764], [6.825, 3.614, 1.464], [0.343, 6.084, 3.321], [6.502, 10.668, 3.748], [7.143, 1.188, 4.614], [9.312, 1.575, 3.485], [9.097, 4.611, 0.413], [5.177, 2.391, 10.768], [2.644, 11.292, 4.424], [12.756, 11.328, 3.151], [6.021, 12.919, 2.958], [9.704, 3.348, 5.264], [5.274, 9.121, 0.61], [9.405, 0.266, 8.292], [3.554, 13.107, 2.773], [8.429, 9.371, 3.05], [10.256, 11.04, 2.936], [8.977, 5.518, 4.293], [0.101, 11.921, 7.487], [5.56, 3.011, 4.539], [2.498, 7.575, 5.746], [5.338, 0.557, 12.5], [12.834, 6.457, 11.631], [3.672, 10.5, 12.292], [8.98, 7.979, 4.987]], "Sb": [[5.523, 1.284, 8.207], [7.751, 7.972, 0.932], [2.965, 12.969, 0.192], [7.486, 0.975, 1.015], [12.365, 9.387, 12.962], [6.413, 5.31, 3.528], [3.892, 12.182, 8.992], [10.079, 5.978, 11.462]], "Se": [[12.984, 9.744, 10.471], [5.101, 4.962, 7.773], [11.59, 3.071, 9.836], [10.263, 5.776, 2.266], [0.858, 9.528, 7.332], [10.736, 11.276, 7.712], [2.836, 2.56, 10.385], [1.373, 9.798, 2.857], [7.756, 8.839, 6.898], [8.52, 3.485, 7.448], [0.076, 3.613, 3.269], [9.634, 11.87, 0.741], [6.197, 4.525, 11.222], [10.583, 2.578, 0.264], [4.789, 9.135, 3.055], [10.863, 7.6, 8.359], [4.217, 6.872, 0.399], [2.921, 5.788, 3.826], [12.229, 13.129, 11.276], [12.978, 0.017, 1.637], [11.243, 8.811, 4.858], [0.341, 12.633, 5.049], [0.348, 6.25, 6.027], [5.607, 11.654, 10.949], [9.077, 9.878, 10.649], [4.457, 7.677, 9.872], [9.824, 12.611, 4.684], [2.194, 2.829, 6.282], [11.849, 2.941, 6.306], [0.776, 4.536, 12.657], [8.661, 0.692, 10.585], [1.294, 5.606, 9.236], [4.589, 10.408, 7.259], [4.369, 3.322, 0.935]], "Si": [[10.471, 2.43, 7.995], [4.427, 3.144, 6.624], [2.177, 3.592, 4.07], [4.353, 5.994, 11.427], [12.344, 8.115, 6.706], [3.823, 2.367, 2.978], [2.376, 4.702, 11.032], [11.815, 11.984, 0.069], [6.647, 10.748, 6.214], [10.943, 9.665, 9.427], [10.632, 1.641, 11.356]]}}, "run_times": ["a learned potential's quench at 0.5 K/ps in LAMMPS, 4 melts to a run, 4 runs (400 atoms): 6,610 to 6,831 s each on 4 vCPUs (AMD EPYC).", "a learned potential's quench of 6 small cells in LAMMPS (80 atoms): 292 s on 4 vCPUs (AMD EPYC).", "r²SCAN-D3 relaxation, 6 runs (78 to 81 atoms): 135 to 252 s each on 16 vCPUs (AMD EPYC, Intel Xeon).", "r²SCAN-D3 single point, 6 runs (78 to 81 atoms): 8 to 34 s each on 16 vCPUs (AMD EPYC, Intel Xeon).", "HSE06 single point, 6 runs (78 to 81 atoms): 31 to 122 s each on 16 vCPUs (AMD EPYC, Intel Xeon)."]}